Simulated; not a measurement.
{"material": "Fd-3m Si(110) on Ia-3 La₂O₃(110)", "family": "junctions of semiconductors and insulators", "design": {"substrate": "La2O3 Ia-3", "film": "Si", "fit": 1}, "method": "One abrupt interface between two stoichiometric slabs in vacuum, at 0 K, with the film strained to the substrate. Indices are on the axes of each space group's standard setting. Each crystal was relaxed beforehand in r²SCAN+rVV10 in VASP. The learned potential PET-MAD ranked its faces and endings, and with D3 chose the arrangement, and but for magnetic metals and some other magnets set the film's thinning and inner displacements and each slab's far face, which DFT holds as they are. r²SCAN+rVV10 in our DFT code (PAW, 480 eV, dipole correction) relaxed up to 6 Å on each side of the interface, and the same atoms of each slab alone, for up to three pairs of endings. The values are those of the pair with the highest work of separation less the cost of its two cuts, which is the potential's less what the bare slabs gain in DFT. Band edges are those of the unstrained bulk crystals in HSE06, plus any spin–orbit shift from r²SCAN in VASP, lined up by the atoms' potentials in each slab's middle, and followed to the interface along any field there.", "check_against_measurements": {"summary": "The valence offsets were compared with published measurements on 103 pairs, whatever face was measured, and the conduction offsets on 40, many of them derived from measured gaps. They were 0.91 and 0.93 eV off (root mean square). Half of the valence offsets were within 0.38 eV, but 19 missed by over 1 eV, and the worst by 3.9 eV. Sorted afterwards, those with a face that is said to be made neutral by a partly filled plane, or with a warning of a field, did no better than predicting no change, and those with a gap of over 6 eV were about 1.2 eV off. The work and the dipole are unchecked. About a fifth of the library was added after this comparison: most of its magnets, ordered alloys and semimetals, every crystal of over 24 atoms, and those with Pr, Nd or a noble gas.", "properties": {"valence offset": {"bar": "missed, with a mean error in a change of 0.92 eV, against a bar of 0.35 and 1.76 for predicting no change", "least_change_taken_as_resolved": "0.95 eV"}, "conduction offset": {"bar": "missed, with a mean error in a change of 0.70 eV, against a bar of 0.35 and 1.42 for predicting no change", "least_change_taken_as_resolved": "0.95 eV"}}}, "known_limit": "Our DFT code often warns that a k-mesh, which is shifted off Γ, lacks the crystal's symmetry. For 107 bulk crystals with that warning, the HSE06 gaps were within 0.1 eV of VASP's. Its effect on the slabs is untested.", "warnings": ["Only those faces of La₂O₃ that have small cells were tried, so it may have one of lower energy.", "Nothing tests how far the two crystals would react in time, or whether this interface could be grown. Other faces, endings or oxygen contents can give very different values."], "caution": "Some of these results are doubtful; see the notes after them.", "substrate": {"formula": "La2O3", "space_group": "Ia-3", "lattice_lengths_A": [11.335, 11.335, 11.335], "face": "(110)", "cells_in_the_ending": 1, "outer_planes_before_relaxing": "La₃O₄, LaO₂ at 0.4 Å, LaO₃ at 2.0 Å, La₃O₃ at 2.4 Å", "on_the_relaxed_bare_face": "each element's outermost atom lies at a depth of 0.0 Å for La and 0.0 Å for O", "hse06_gap_eV": 4.91, "r2scan_rvv10_gap_without_spin_orbit_coupling_eV": 3.78, "spin_orbit_coupling_included": true, "bare_ionisation_energy_eV": 5.04, "bare_electron_affinity_eV": 0.13}, "film": {"formula": "Si", "space_group": "Fd-3m", "lattice_lengths_A": [5.431, 5.431, 5.431], "face": "(110)", "cells_in_the_ending": 1, "outer_planes_before_relaxing": "Si₂, Si₂ at 1.9 Å", "note": "The lattice lengths are the unstrained crystal's, and the bare levels the strained film's.", "hse06_gap_eV": 1.12, "r2scan_rvv10_gap_without_spin_orbit_coupling_eV": 0.72, "spin_orbit_coupling_included": false, "bare_ionisation_energy_eV": 5.81, "bare_electron_affinity_eV": 4.7}, "fit": "4 cells of Si(110) on 1 of La₂O₃(110), with [1-11] along [1-1-1], in 90.8 Å² and 204 atoms; the film is strained by +4.3% and +4.3% in the plane and −1.9% along its normal", "values": {"valence_offset_eV": 2.8, "conduction_offset_eV": -0.99, "work_of_separation_J_per_m2": 1.95, "shortest_distance_across_A": 1.69, "interface_dipole_eV": 3.57, "alignment": "straddling (type I), with the lower conduction edge in Si and the higher valence edge in Si"}, "standard_errors": {"work_of_separation_J_per_m2": 0.05, "valence_offset_eV": 0.29, "conduction_offset_eV": 0.29, "interface_dipole_eV": 0.35, "shortest_distance_across_A": 0.01}, "definitions": {"valence_offset_eV": "The film's valence edge less the substrate's.", "conduction_offset_eV": "The film's conduction edge less the substrate's.", "work_of_separation_J_per_m2": "The energy to part the interface into two relaxed slabs, with the film still strained.", "shortest_distance_across_A": "The shortest distance between an atom of the substrate and one of the film.", "interface_dipole_eV": "How far joining raises the film's levels against the substrate's, from where a common vacuum level puts them.", "standard_errors": "Rough allowances for tied endings, a field in a slab, charge in r²SCAN's bands or a semimetal's gap on the k-mesh. They aren't statistical, and leave out the method's own error."}, "search": ["the learned potential PET-MAD, with D3's dispersion, relaxed 32 placings of 2 pairs of endings, and has a work of separation of 1.96 J/m² for this one", "La₂O₃ ends, before relaxing and in one cell of its face, in La₃O₄, LaO₂ at 0.4 Å, LaO₃ at 2.0 Å, La₃O₃ at 2.4 Å", "Si ends, before relaxing and in one cell of its face, in Si₂, Si₂ at 1.9 Å", "the far face of Si, away from the interface, is capped with hydrogen, which the count of atoms includes"], "other_endings": ["in the same DFT with La₂O₃ ending in LaO₃, La₃O₃ at 0.4 Å, La₃O₄ at 2.2 Å, LaO₂ at 2.5 Å, which ranks 0.10 J/m² behind: valence offset +2.23 eV, conduction offset −1.57 eV, dipole +2.87 eV and work of separation 1.85 J/m², with a bare ionisation energy of 5.17 eV for La₂O₃ and Si–O nearest across (its joined cell's furthest atom, of O, moved 0.72 Å)", "another pair of endings ties with the first, in this ranking or in the potential's alone, so its values could have come first"], "bonding": "shortest distance across 1.69 Å (Si–O, the film's atom first); contacts within 1.17 times their covalent radii and 0.7 Å of both atoms' shortest: Si–O 4.4 per nm² at 1.69–1.73 Å, Si–La 5.5 per nm² at 3.00–3.48 Å", "structure": {"cell_A": [[9.816, 0.0, 0.0], [-3.272, 9.255, 0.0], [0.0, 0.0, 56.0]], "symbols": "O La O O La La O O La O La O O O La La O O O La O La O O La La O O La O La O O O La La O O O La O La O O La La O O La O La O O O La La O O O La O La O O La La O O La O La O O O La La O O O La O La O O La La O O La O La O O O La La O O O La Si Si Si Si Si Si Si Si Si Si Si Si Si Si Si Si Si Si Si Si Si Si Si Si H H Si Si Si Si Si Si Si Si Si Si Si Si Si Si Si Si Si Si Si Si Si Si Si Si H H Si Si Si Si Si Si Si Si Si Si Si Si Si Si Si Si Si Si Si Si Si Si Si Si H H Si Si Si Si Si Si Si Si Si Si Si Si Si Si Si Si Si Si Si Si Si Si Si Si H H", "substrate_atoms": 100, "positions_from_the_learned_potential_A": [[0.89, 4.56, 7.12], [4.71, 0.27, 7.18], [4.1, 2.51, 7.19], [7.11, 6.4, 7.32], [1.66, 2.4, 7.41], [4.95, 6.99, 7.38], [2.65, 7.5, 7.4], [-0.66, 2.12, 7.66], [-1.37, 4.48, 7.57], [2.57, 0.05, 7.73], [1.82, 5.77, 8.9], [5.63, 8.33, 9.06], [5.63, 0.94, 9.15], [4.32, 5.66, 9.1], [4.75, 3.27, 9.28], [-1.8, 7.83, 9.19], [7.13, 3.61, 9.38], [2.26, 3.37, 9.43], [-0.55, 5.78, 9.38], [8.03, 1.32, 9.49], [-0.79, 9.17, 10.98], [4.72, 7.08, 11.08], [2.24, 6.9, 11.04], [-0.53, 2.46, 11.2], [-1.62, 4.64, 11.28], [4.9, 0.01, 11.28], [7.09, 6.81, 11.33], [4.31, 2.36, 11.49], [1.83, 2.19, 11.49], [7.34, 0.05, 11.57], [-1.45, 7.97, 13.03], [7.1, 3.46, 13.1], [4.31, 5.95, 13.12], [-0.55, 5.64, 13.19], [1.82, 6.05, 13.26], [8.37, 1.42, 13.26], [2.23, 3.67, 13.33], [0.9, 8.36, 13.4], [0.9, 0.9, 13.42], [4.72, 3.6, 13.49], [4.17, 9.25, 14.96], [7.99, 4.76, 15.04], [-2.49, 7.17, 15.05], [4.06, 2.02, 15.18], [4.91, 6.94, 15.26], [1.64, 2.31, 15.26], [-0.78, 2.61, 15.35], [2.49, 6.72, 15.48], [1.82, 9.12, 15.49], [5.65, 4.64, 15.56], [8.37, 1.02, 17.04], [2.38, 3.73, 17.11], [-0.9, 5.52, 17.13], [1.04, 0.95, 17.2], [-1.82, 7.83, 17.27], [4.72, 3.21, 17.27], [0.55, 8.24, 17.34], [5.5, 7.94, 17.41], [5.99, 1.17, 17.43], [1.45, 5.92, 17.5], [5.76, 4.56, 18.97], [1.45, 2.45, 19.04], [8.77, 2.27, 19.06], [2.72, 7.07, 19.18], [4.91, 0.0, 19.27], [-1.64, 4.63, 19.27], [3.82, 2.18, 19.36], [-2.23, 6.98, 19.48], [5.09, 6.81, 19.5], [0.78, 4.7, 19.57], [5.07, 3.34, 21.1], [0.54, 8.11, 21.13], [1.05, 1.34, 21.16], [5.95, 1.02, 21.26], [8.33, 1.39, 21.22], [1.8, 6.04, 21.23], [5.5, 8.3, 21.32], [7.48, 3.75, 21.41], [4.15, 5.56, 21.39], [-1.84, 8.24, 21.44], [0.81, 4.59, 23.0], [4.65, 0.14, 23.06], [3.92, 2.44, 23.06], [7.31, 6.69, 23.24], [1.57, 2.26, 23.33], [4.84, 6.92, 23.24], [2.44, 7.3, 23.29], [9.07, 1.72, 23.47], [-1.57, 4.48, 23.5], [-0.98, 9.17, 23.53], [1.81, 5.71, 24.92], [5.59, 8.28, 25.47], [5.48, 0.91, 25.42], [3.99, 5.24, 24.41], [4.7, 3.3, 25.26], [-1.88, 7.88, 25.2], [6.75, 3.03, 24.3], [2.25, 3.42, 25.53], [-0.61, 5.93, 25.6], [7.85, 1.26, 25.3], [5.28, 4.17, 47.6], [2.89, 4.26, 47.6], [5.3, 7.66, 45.78], [6.15, 5.4, 45.77], [5.3, 4.2, 43.9], [2.87, 4.23, 43.9], [5.3, 7.67, 42.02], [6.14, 5.38, 42.02], [5.3, 4.2, 40.13], [2.87, 4.23, 40.13], [5.3, 7.67, 38.25], [6.14, 5.38, 38.25], [5.3, 4.2, 36.37], [2.87, 4.23, 36.37], [5.3, 7.67, 34.48], [6.14, 5.38, 34.48], [5.3, 4.2, 32.6], [2.87, 4.23, 32.6], [5.3, 7.67, 30.7], [6.15, 5.38, 30.72], [5.35, 4.23, 28.79], [2.91, 4.25, 28.83], [5.23, 7.61, 27.03], [6.27, 5.46, 26.95], [5.73, 4.8, 48.88], [2.44, 3.63, 48.88], [8.56, 1.86, 47.6], [6.16, 1.95, 47.6], [-1.25, 5.35, 45.78], [-0.39, 3.08, 45.77], [8.58, 1.89, 43.9], [6.14, 1.91, 43.9], [-1.24, 5.35, 42.02], [-0.4, 3.07, 42.02], [8.58, 1.88, 40.13], [6.14, 1.91, 40.13], [-1.24, 5.35, 38.25], [-0.4, 3.07, 38.25], [8.58, 1.88, 36.37], [6.14, 1.91, 36.37], [-1.24, 5.35, 34.48], [-0.4, 3.07, 34.48], [8.58, 1.88, 32.6], [6.14, 1.91, 32.6], [-1.24, 5.35, 30.72], [-0.4, 3.07, 30.73], [8.54, 1.88, 28.88], [6.12, 1.93, 28.74], [-1.16, 5.34, 27.11], [-0.42, 3.12, 27.08], [-0.82, 2.49, 48.88], [5.72, 1.32, 48.88], [2.01, 6.49, 47.6], [-0.38, 6.57, 47.6], [5.3, 0.72, 45.78], [2.88, 7.71, 45.77], [2.03, 6.51, 43.9], [-0.4, 6.54, 43.9], [5.3, 0.73, 42.02], [2.87, 7.7, 42.02], [2.03, 6.51, 40.13], [-0.4, 6.54, 40.13], [5.3, 0.73, 38.25], [2.87, 7.7, 38.25], [2.03, 6.51, 36.37], [-0.4, 6.54, 36.37], [5.3, 0.73, 34.48], [2.87, 7.7, 34.48], [2.03, 6.51, 32.6], [-0.4, 6.54, 32.6], [5.3, 0.74, 30.67], [2.89, 7.71, 30.75], [2.06, 6.49, 28.93], [-0.34, 6.59, 28.91], [5.13, 0.5, 27.03], [2.86, 7.64, 27.08], [2.46, 7.12, 48.88], [-0.83, 5.95, 48.88], [-1.26, 8.8, 47.6], [6.16, 8.89, 47.6], [2.03, 3.04, 45.78], [2.88, 0.77, 45.77], [-1.24, 8.83, 43.9], [6.14, 8.86, 43.9], [2.03, 3.04, 42.02], [2.87, 0.75, 42.02], [-1.24, 8.82, 40.13], [6.14, 8.85, 40.13], [2.03, 3.04, 38.25], [2.87, 0.75, 38.25], [-1.24, 8.82, 36.37], [6.14, 8.85, 36.37], [2.03, 3.04, 34.48], [2.87, 0.75, 34.48], [-1.24, 8.82, 32.6], [6.14, 8.85, 32.6], [2.05, 3.04, 30.69], [2.88, 0.77, 30.74], [-1.27, 8.82, 28.92], [6.14, 8.89, 28.83], [1.92, 2.92, 27.11], [2.78, 0.72, 27.05], [2.46, 0.18, 48.88], [5.72, 8.26, 48.88]], "relaxed_positions_A": [[0.89, 4.56, 7.12], [4.71, 0.27, 7.18], [4.1, 2.51, 7.19], [7.11, 6.4, 7.32], [1.66, 2.4, 7.41], [4.95, 6.99, 7.38], [2.65, 7.5, 7.4], [-0.66, 2.12, 7.66], [-1.37, 4.48, 7.57], [2.57, 0.05, 7.73], [1.82, 5.77, 8.9], [5.63, 8.33, 9.06], [5.63, 0.94, 9.15], [4.32, 5.66, 9.1], [4.75, 3.27, 9.28], [-1.8, 7.83, 9.19], [7.13, 3.61, 9.38], [2.26, 3.37, 9.43], [-0.55, 5.78, 9.38], [8.03, 1.32, 9.49], [-0.79, 9.17, 10.98], [4.72, 7.08, 11.08], [2.24, 6.9, 11.04], [-0.53, 2.46, 11.2], [-1.62, 4.64, 11.28], [4.9, 0.01, 11.28], [7.09, 6.81, 11.33], [4.31, 2.36, 11.49], [1.83, 2.19, 11.49], [7.34, 0.05, 11.57], [-1.45, 7.97, 13.03], [7.1, 3.46, 13.1], [4.31, 5.95, 13.12], [-0.55, 5.64, 13.19], [1.82, 6.05, 13.26], [8.37, 1.42, 13.26], [2.23, 3.67, 13.33], [0.9, 8.36, 13.4], [0.9, 0.9, 13.42], [4.72, 3.6, 13.49], [4.17, 9.25, 14.96], [7.99, 4.76, 15.04], [-2.49, 7.17, 15.05], [4.06, 2.02, 15.18], [4.91, 6.94, 15.26], [1.64, 2.31, 15.26], [-0.78, 2.61, 15.35], [2.49, 6.72, 15.48], [1.82, 9.12, 15.49], [5.65, 4.64, 15.56], [8.37, 1.02, 17.04], [2.38, 3.73, 17.11], [-0.9, 5.52, 17.13], [1.04, 0.95, 17.2], [-1.82, 7.83, 17.27], [4.72, 3.21, 17.27], [0.55, 8.24, 17.34], [5.5, 7.94, 17.41], [5.99, 1.17, 17.43], [1.45, 5.92, 17.5], [5.76, 4.56, 18.97], [1.45, 2.45, 19.04], [8.77, 2.27, 19.06], [2.72, 7.07, 19.18], [4.91, 0.0, 19.27], [-1.64, 4.63, 19.27], [3.82, 2.18, 19.36], [-2.23, 6.98, 19.48], [5.09, 6.81, 19.5], [0.78, 4.7, 19.57], [5.09, 3.34, 21.13], [0.54, 8.11, 21.13], [1.04, 1.34, 21.15], [5.97, 1.03, 21.24], [8.35, 1.41, 21.26], [1.81, 6.04, 21.25], [5.5, 8.3, 21.32], [7.5, 3.77, 21.41], [4.16, 5.56, 21.39], [-1.84, 8.24, 21.47], [0.79, 4.61, 23.02], [4.66, 0.16, 23.06], [3.9, 2.43, 23.03], [7.32, 6.7, 23.25], [1.58, 2.27, 23.34], [4.84, 6.94, 23.27], [2.44, 7.31, 23.3], [9.09, 1.74, 23.52], [-1.59, 4.47, 23.54], [-0.96, 9.17, 23.55], [1.82, 5.71, 24.94], [5.6, 8.26, 25.51], [5.46, 0.91, 25.46], [3.98, 5.22, 24.39], [4.7, 3.31, 25.29], [-1.86, 7.89, 25.22], [6.71, 2.99, 24.25], [2.24, 3.42, 25.55], [-0.62, 5.92, 25.63], [7.84, 1.25, 25.32], [5.28, 4.17, 47.66], [2.89, 4.25, 47.66], [5.29, 7.66, 45.84], [6.14, 5.39, 45.84], [5.3, 4.19, 43.96], [2.87, 4.22, 43.96], [5.3, 7.66, 42.08], [6.14, 5.38, 42.08], [5.3, 4.19, 40.2], [2.87, 4.22, 40.2], [5.3, 7.66, 38.31], [6.14, 5.38, 38.31], [5.3, 4.19, 36.43], [2.87, 4.22, 36.43], [5.3, 7.66, 34.54], [6.14, 5.38, 34.54], [5.3, 4.19, 32.66], [2.87, 4.22, 32.66], [5.3, 7.66, 30.76], [6.13, 5.37, 30.77], [5.35, 4.22, 28.85], [2.9, 4.23, 28.85], [5.22, 7.6, 27.06], [6.25, 5.43, 26.99], [5.72, 4.8, 48.94], [2.44, 3.63, 48.94], [8.55, 1.85, 47.66], [6.16, 1.94, 47.66], [-1.25, 5.34, 45.84], [-0.4, 3.08, 45.84], [8.57, 1.88, 43.96], [6.14, 1.91, 43.96], [-1.25, 5.35, 42.08], [-0.41, 3.06, 42.08], [8.57, 1.88, 40.2], [6.14, 1.91, 40.2], [-1.25, 5.35, 38.31], [-0.41, 3.06, 38.31], [8.57, 1.88, 36.43], [6.14, 1.91, 36.43], [-1.25, 5.35, 34.54], [-0.41, 3.06, 34.54], [8.57, 1.88, 32.66], [6.14, 1.91, 32.66], [-1.25, 5.34, 30.78], [-0.41, 3.06, 30.79], [8.52, 1.87, 28.94], [6.11, 1.91, 28.78], [-1.17, 5.33, 27.14], [-0.44, 3.09, 27.13], [-0.82, 2.48, 48.94], [5.71, 1.31, 48.94], [2.01, 6.48, 47.66], [-0.39, 6.57, 47.66], [5.29, 0.72, 45.84], [2.87, 7.7, 45.84], [2.03, 6.51, 43.96], [-0.4, 6.54, 43.96], [5.3, 0.72, 42.08], [2.87, 7.69, 42.08], [2.03, 6.5, 40.2], [-0.41, 6.53, 40.2], [5.3, 0.72, 38.31], [2.87, 7.69, 38.31], [2.03, 6.5, 36.43], [-0.41, 6.53, 36.43], [5.3, 0.72, 34.54], [2.87, 7.69, 34.54], [2.03, 6.5, 32.66], [-0.41, 6.53, 32.66], [5.3, 0.73, 30.74], [2.88, 7.7, 30.81], [2.05, 6.48, 29.0], [-0.35, 6.57, 28.95], [5.11, 0.48, 27.06], [2.84, 7.61, 27.13], [2.45, 7.11, 48.94], [-0.83, 5.94, 48.94], [-1.26, 8.79, 47.66], [6.16, 8.88, 47.66], [2.02, 3.03, 45.84], [2.87, 0.76, 45.84], [-1.25, 8.82, 43.96], [6.14, 8.85, 43.96], [2.03, 3.03, 42.08], [2.87, 0.75, 42.08], [-1.25, 8.82, 40.2], [6.14, 8.85, 40.2], [2.03, 3.03, 38.31], [2.87, 0.75, 38.31], [-1.25, 8.82, 36.43], [6.14, 8.85, 36.43], [2.03, 3.03, 34.54], [2.87, 0.75, 34.54], [-1.25, 8.82, 32.66], [6.14, 8.85, 32.66], [2.04, 3.03, 30.75], [2.87, 0.76, 30.81], [-1.27, 8.81, 28.99], [6.13, 8.87, 28.87], [1.9, 2.91, 27.13], [2.75, 0.7, 27.1], [2.45, 0.17, 48.94], [5.71, 8.25, 48.94]], "largest_force_eV_per_A": 0.032}, "notes_on_the_results": {"warnings": ["The joined cell has rearranged, moving an atom of O in La₂O₃ by 1.3 Å, and another search could end elsewhere."]}, "run_times": ["structure search with the learned potential PET-MAD and D3 (204 atoms): 874 s on 16 vCPUs (AMD EPYC).", "r²SCAN+rVV10 potentials and edges of a bulk crystal in our DFT code, 2 runs (2 to 40 atoms): 5 to 14 s each on 16 vCPUs (AMD EPYC, Intel Xeon).", "HSE06 band edges of a bulk crystal in our DFT code (40 atoms): 18 s on 60 vCPUs (AMD EPYC).", "HSE06 band edges of a bulk crystal in our DFT code (2 atoms): 6 s on 16 vCPUs (Intel Xeon).", "r²SCAN+rVV10 relaxation of a slab in our DFT code, 5 runs (100 to 204 atoms): 81 to 987 s each on 16 vCPUs (AMD EPYC, Intel Xeon).", "r²SCAN+rVV10 single point of a slab in our DFT code, 5 runs (100 to 204 atoms): 29 to 178 s each on 16 vCPUs (AMD EPYC, Intel Xeon)."]}